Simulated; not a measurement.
{"material": "Cmc2₁ Al₄CO₄(110) on F-43m ZnS(110)", "family": "junctions of semiconductors and insulators", "design": {"substrate": "ZnS", "film": "Al4CO4", "fit": 1}, "method": "One abrupt interface between two stoichiometric slabs in vacuum, at 0 K, with the film strained to the substrate. Indices are on the axes of each space group's standard setting. Each crystal was relaxed beforehand in r²SCAN+rVV10 in VASP. The learned potential PET-MAD ranked its faces and endings, and with D3 chose the arrangement, and but for magnetic metals and some other magnets set the film's thinning and inner displacements and each slab's far face, which DFT holds as they are. r²SCAN+rVV10 in our DFT code (PAW, 480 eV, dipole correction) relaxed up to 6 Å on each side of the interface, and the same atoms of each slab alone, for up to three pairs of endings. The values are those of the pair with the highest work of separation less the cost of its two cuts, which is the potential's less what the bare slabs gain in DFT. Band edges are those of the unstrained bulk crystals in HSE06, plus any spin–orbit shift from r²SCAN in VASP, lined up by the atoms' potentials in each slab's middle, and followed to the interface along any field there.", "check_against_measurements": {"summary": "The valence offsets were compared with published measurements on 103 pairs, whatever face was measured, and the conduction offsets on 40, many of them derived from measured gaps. They were 0.91 and 0.93 eV off (root mean square). Half of the valence offsets were within 0.38 eV, but 19 missed by over 1 eV, and the worst by 3.9 eV. Sorted afterwards, those with a face that is said to be made neutral by a partly filled plane, or with a warning of a field, did no better than predicting no change, and those with a gap of over 6 eV were about 1.2 eV off. The work and the dipole are unchecked. About a fifth of the library was added after this comparison: most of its magnets, ordered alloys and semimetals, every crystal of over 24 atoms, and those with Pr, Nd or a noble gas.", "properties": {"valence offset": {"bar": "missed, with a mean error in a change of 0.92 eV, against a bar of 0.35 and 1.76 for predicting no change", "least_change_taken_as_resolved": "0.95 eV"}, "conduction offset": {"bar": "missed, with a mean error in a change of 0.70 eV, against a bar of 0.35 and 1.42 for predicting no change", "least_change_taken_as_resolved": "0.95 eV"}}}, "known_limit": "Our DFT code often warns that a k-mesh, which is shifted off Γ, lacks the crystal's symmetry. For 107 bulk crystals with that warning, the HSE06 gaps were within 0.1 eV of VASP's. Its effect on the slabs is untested.", "warnings": ["Nothing tests how far the two crystals would react in time, or whether this interface could be grown. Other faces, endings or oxygen contents can give very different values."], "substrate": {"formula": "ZnS", "space_group": "F-43m", "lattice_lengths_A": [5.37, 5.37, 5.37], "face": "(110)", "cells_in_the_ending": 1, "outer_planes_before_relaxing": "ZnS, ZnS at 1.9 Å", "on_the_relaxed_bare_face": "each element's outermost atom lies at a depth of 0.0 Å for S and 0.6 Å for Zn", "hse06_gap_eV": 3.4, "r2scan_rvv10_gap_without_spin_orbit_coupling_eV": 2.7, "spin_orbit_coupling_included": true, "bare_ionisation_energy_eV": 6.79, "bare_electron_affinity_eV": 3.39}, "film": {"formula": "Al4CO4", "space_group": "Cmc2_1", "lattice_lengths_A": [5.732, 8.5, 9.073], "face": "(110)", "cells_in_the_ending": 1, "outer_planes_before_relaxing": "O, Al₂ at 0.7 Å, O at 1.2 Å, CO₂ at 1.8 Å", "on_the_relaxed_bare_face": "each element's outermost atom lies at a depth of 0.0 Å for O, 0.7 Å for Al and 1.6 Å for C", "note": "The lattice lengths are the unstrained crystal's, and the bare levels the strained film's.", "hse06_gap_eV": 5.21, "r2scan_rvv10_gap_without_spin_orbit_coupling_eV": 4.27, "spin_orbit_coupling_included": false, "bare_ionisation_energy_eV": 7.62, "bare_electron_affinity_eV": 2.41}, "fit": "2 cells of Al₄CO₄(110) on 5 of ZnS(110), with [1-10] along [001], in 102.0 Å² and 244 atoms; the film is strained by +4.8% and +4.6% in the plane and −3.7% along its normal", "values": {"valence_offset_eV": -0.41, "conduction_offset_eV": 1.39, "work_of_separation_J_per_m2": 0.61, "shortest_distance_across_A": 1.97, "interface_dipole_eV": 0.41, "alignment": "straddling (type I), with the lower conduction edge in ZnS and the higher valence edge in ZnS"}, "standard_errors": {}, "definitions": {"valence_offset_eV": "The film's valence edge less the substrate's.", "conduction_offset_eV": "The film's conduction edge less the substrate's.", "work_of_separation_J_per_m2": "The energy to part the interface into two relaxed slabs, with the film still strained.", "shortest_distance_across_A": "The shortest distance between an atom of the substrate and one of the film.", "interface_dipole_eV": "How far joining raises the film's levels against the substrate's, from where a common vacuum level puts them."}, "search": ["the learned potential PET-MAD, with D3's dispersion, relaxed 32 placings, and has a work of separation of 0.65 J/m² for this one", "ZnS ends, before relaxing and in one cell of its face, in ZnS, ZnS at 1.9 Å", "Al₄CO₄ ends, before relaxing and in one cell of its face, in O, Al₂ at 0.7 Å, O at 1.2 Å, CO₂ at 1.8 Å"], "other_endings": [], "bonding": "shortest distance across 1.97 Å (O–Zn, the film's atom first); contacts within 1.17 times their covalent radii and 0.7 Å of both atoms' shortest: O–Zn 2.0 per nm² at 1.97–1.99 Å, Al–S 2.0 per nm² at 2.47 Å", "structure": {"cell_A": [[0.0, 5.37, 0.0], [-18.987, 0.0, 0.0], [0.0, 0.0, 51.2]], "symbols": "Zn S Zn S Zn S Zn S Zn S Zn S Zn S Zn S Zn S Zn S Zn S Zn S Zn S Zn S Zn S Zn S Zn S Zn S Zn S Zn S Zn S Zn S Zn S Zn S Zn S Zn S Zn S Zn S Zn S Zn S Zn S Zn S Zn S Zn S Zn S Zn S Zn S Zn S Zn S Zn S Zn S Zn S Zn S Zn S Zn S Zn S Zn S Zn S Zn S Zn S O Al Al O C O O Al Al Al Al O O C O Al Al O O Al Al O C O O Al Al Al Al O O C O Al Al O O Al Al O C O O Al Al Al Al O O C O Al Al O O Al Al O C O O Al Al Al Al O O C O Al Al O O Al Al O C O O Al Al Al Al O O C O Al Al O O Al Al O C O O Al Al Al Al O O C O Al Al O O Al Al O C O O Al Al Al Al O O C O Al Al O O Al Al O C O O Al Al Al Al O O C O Al Al O", "substrate_atoms": 100, "positions_from_the_learned_potential_A": [[-13.29, 3.07, 7.46], [-11.39, 4.12, 6.9], [-15.19, 5.37, 8.84], [-13.29, 1.34, 8.94], [-13.29, 2.7, 10.84], [-15.19, 4.05, 10.8], [-11.39, 5.37, 12.72], [-13.29, 1.34, 12.72], [-13.29, 2.69, 14.61], [-11.39, 4.03, 14.61], [-15.19, 0.0, 16.51], [-13.29, 1.34, 16.51], [-13.29, 2.69, 18.41], [-15.19, 4.03, 18.41], [-15.17, 0.02, 20.26], [-13.28, 1.38, 20.35], [-13.22, 2.66, 22.33], [-15.13, 3.98, 22.14], [-15.02, 0.32, 23.57], [-13.27, 1.47, 24.33], [-9.5, 3.07, 7.46], [-7.6, 4.12, 6.9], [-11.39, 5.37, 8.84], [-9.49, 1.34, 8.94], [-9.49, 2.7, 10.84], [-11.39, 4.05, 10.8], [-7.6, 5.37, 12.72], [-9.49, 1.34, 12.72], [-9.49, 2.69, 14.61], [-7.6, 4.03, 14.61], [-11.39, 0.0, 16.51], [-9.49, 1.34, 16.51], [-9.49, 2.69, 18.41], [-11.39, 4.03, 18.41], [-11.42, 0.02, 20.27], [-9.51, 1.33, 20.28], [-9.54, 2.78, 22.06], [-11.41, 4.12, 22.23], [-11.4, 0.36, 23.86], [-9.53, 1.65, 24.05], [-5.7, 3.07, 7.46], [-3.8, 4.12, 6.9], [-7.59, 5.37, 8.84], [-5.7, 1.34, 8.94], [-5.7, 2.7, 10.84], [-7.59, 4.05, 10.8], [-3.8, 5.37, 12.72], [-5.7, 1.34, 12.72], [-5.7, 2.69, 14.61], [-3.8, 4.03, 14.61], [-7.6, 0.0, 16.51], [-5.7, 1.34, 16.51], [-5.7, 2.69, 18.41], [-7.6, 4.03, 18.41], [-7.55, 0.05, 20.23], [-5.67, 1.38, 20.38], [-5.74, 2.62, 22.39], [-7.6, 4.0, 22.06], [-7.81, 0.07, 23.76], [-5.85, 1.25, 24.32], [-1.9, 3.07, 7.46], [-0.0, 4.12, 6.9], [-3.8, 5.37, 8.84], [-1.9, 1.34, 8.94], [-1.9, 2.7, 10.84], [-3.8, 4.05, 10.8], [-0.0, 5.37, 12.72], [-1.9, 1.34, 12.72], [-1.9, 2.69, 14.61], [-0.0, 4.03, 14.61], [-3.8, 0.0, 16.51], [-1.9, 1.34, 16.51], [-1.9, 2.69, 18.41], [-3.8, 4.03, 18.41], [-3.81, 5.33, 20.34], [-1.92, 1.34, 20.34], [-1.9, 2.64, 22.29], [-3.82, 4.0, 22.31], [-3.78, 0.35, 23.84], [-1.83, 1.43, 24.26], [-17.09, 3.07, 7.46], [-15.19, 4.12, 6.9], [-18.99, 5.37, 8.84], [-17.09, 1.34, 8.94], [-17.09, 2.7, 10.84], [-18.99, 4.05, 10.8], [-15.19, 5.37, 12.72], [-17.09, 1.34, 12.72], [-17.09, 2.69, 14.61], [-15.19, 4.03, 14.61], [0.0, 0.0, 16.51], [-17.09, 1.34, 16.51], [-17.09, 2.69, 18.41], [0.0, 4.03, 18.41], [-0.02, 0.01, 20.29], [-17.08, 1.34, 20.32], [-17.09, 2.74, 22.19], [-0.01, 4.01, 22.17], [-18.98, 0.1, 23.92], [-16.94, 1.36, 24.08], [-3.81, 2.95, 44.3], [-4.68, 4.23, 43.59], [-2.96, 1.86, 43.33], [-6.3, 3.91, 43.18], [-3.66, 0.2, 42.65], [-0.67, 0.39, 42.58], [-1.68, 2.91, 42.58], [-0.23, 1.96, 42.09], [-1.96, 4.69, 42.11], [-16.27, 3.66, 41.55], [-4.88, 0.8, 41.26], [-6.46, 5.36, 40.87], [-5.39, 2.56, 40.92], [-17.92, 2.69, 40.9], [-1.7, 4.47, 40.34], [-17.03, 1.16, 39.96], [-0.04, 3.88, 39.81], [-3.97, 0.86, 39.69], [-18.21, 0.02, 39.27], [-4.8, 2.38, 39.18], [-2.81, 5.07, 39.01], [-6.44, 1.76, 38.62], [-3.7, 3.55, 38.1], [-0.63, 3.65, 38.06], [-1.71, 0.86, 38.04], [-0.09, 0.04, 37.69], [-2.05, 2.59, 37.53], [-16.27, 1.63, 36.86], [-4.84, 4.19, 36.69], [-6.46, 3.38, 36.34], [-5.36, 0.59, 36.33], [-17.93, 0.68, 36.28], [-1.72, 2.46, 35.77], [-17.05, 4.52, 35.38], [-0.07, 1.84, 35.22], [-3.96, 4.23, 35.12], [-18.22, 3.37, 34.7], [-4.79, 0.37, 34.59], [-2.81, 3.06, 34.43], [-6.44, 5.12, 34.04], [-3.7, 1.54, 33.53], [-0.63, 1.63, 33.48], [-1.71, 4.22, 33.47], [-0.09, 3.4, 33.11], [-2.05, 0.58, 32.95], [-16.27, 4.99, 32.29], [-4.84, 2.18, 32.12], [-6.46, 1.36, 31.77], [-5.36, 3.95, 31.75], [-17.93, 4.04, 31.71], [-1.7, 0.44, 31.22], [-17.05, 2.52, 30.79], [-0.05, 5.2, 30.66], [-3.98, 2.19, 30.56], [-18.22, 1.35, 30.15], [-4.79, 3.7, 30.02], [-2.79, 1.05, 29.89], [-6.47, 3.16, 29.51], [-3.66, 4.88, 29.01], [-0.65, 5.0, 28.95], [-1.72, 2.21, 28.99], [-0.15, 1.38, 28.59], [-2.06, 3.92, 28.35], [-16.31, 2.91, 27.67], [-4.9, 0.26, 27.82], [-6.3, 4.66, 27.26], [-5.27, 1.86, 27.44], [-18.01, 2.0, 27.19], [-1.72, 3.72, 26.68], [-17.24, 0.44, 26.29], [-0.15, 3.24, 26.25], [-18.31, 4.6, 25.56], [-13.3, 2.95, 44.3], [-14.18, 4.23, 43.59], [-12.46, 1.86, 43.33], [-15.79, 3.91, 43.18], [-13.16, 0.2, 42.65], [-10.16, 0.39, 42.58], [-11.17, 2.91, 42.58], [-9.72, 1.96, 42.09], [-11.46, 4.69, 42.11], [-6.77, 3.66, 41.55], [-14.37, 0.8, 41.26], [-15.95, 5.36, 40.87], [-14.88, 2.56, 40.92], [-8.43, 2.69, 40.9], [-11.19, 4.47, 40.34], [-7.54, 1.16, 39.96], [-9.54, 3.88, 39.81], [-13.46, 0.86, 39.69], [-8.72, 0.02, 39.27], [-14.3, 2.38, 39.18], [-12.3, 5.07, 39.01], [-15.94, 1.76, 38.62], [-13.19, 3.55, 38.1], [-10.12, 3.65, 38.06], [-11.2, 0.86, 38.04], [-9.59, 0.04, 37.69], [-11.54, 2.59, 37.53], [-6.78, 1.63, 36.86], [-14.34, 4.19, 36.69], [-15.95, 3.38, 36.34], [-14.85, 0.59, 36.33], [-8.43, 0.68, 36.28], [-11.21, 2.46, 35.77], [-7.56, 4.52, 35.38], [-9.56, 1.84, 35.22], [-13.46, 4.23, 35.12], [-8.73, 3.37, 34.7], [-14.29, 0.37, 34.59], [-12.3, 3.06, 34.43], [-15.94, 5.12, 34.04], [-13.19, 1.54, 33.53], [-10.12, 1.63, 33.48], [-11.2, 4.22, 33.47], [-9.59, 3.4, 33.11], [-11.54, 0.58, 32.95], [-6.78, 4.99, 32.29], [-14.34, 2.18, 32.12], [-15.95, 1.36, 31.77], [-14.85, 3.95, 31.75], [-8.43, 4.04, 31.71], [-11.23, 0.44, 31.18], [-7.57, 2.51, 30.8], [-9.57, 5.2, 30.63], [-13.47, 2.18, 30.52], [-8.74, 1.36, 30.14], [-14.28, 3.7, 29.96], [-12.28, 1.05, 29.78], [-15.97, 3.16, 29.45], [-13.18, 4.88, 28.81], [-10.14, 5.03, 28.89], [-11.19, 2.22, 28.84], [-9.58, 1.4, 28.52], [-11.45, 3.93, 28.14], [-6.65, 2.89, 27.74], [-14.55, 0.23, 27.65], [-16.0, 4.66, 27.07], [-15.04, 1.8, 27.23], [-8.3, 1.96, 27.18], [-10.85, 3.74, 26.51], [-7.5, 0.36, 26.45], [-9.31, 3.14, 25.98], [-8.3, 4.52, 25.46]], "relaxed_positions_A": [[-13.29, 3.07, 7.46], [-11.39, 4.12, 6.9], [-15.19, 5.37, 8.84], [-13.29, 1.34, 8.94], [-13.29, 2.7, 10.84], [-15.19, 4.05, 10.8], [-11.39, 5.37, 12.72], [-13.29, 1.34, 12.72], [-13.29, 2.69, 14.61], [-11.39, 4.03, 14.61], [-15.19, 0.0, 16.51], [-13.29, 1.34, 16.51], [-13.29, 2.69, 18.41], [-15.19, 4.03, 18.41], [-15.17, 0.02, 20.27], [-13.28, 1.38, 20.35], [-13.22, 2.64, 22.35], [-15.12, 3.98, 22.14], [-15.02, 0.3, 23.6], [-13.27, 1.45, 24.35], [-9.5, 3.07, 7.46], [-7.6, 4.12, 6.9], [-11.39, 5.37, 8.84], [-9.49, 1.34, 8.94], [-9.49, 2.7, 10.84], [-11.39, 4.05, 10.8], [-7.6, 5.37, 12.72], [-9.49, 1.34, 12.72], [-9.49, 2.69, 14.61], [-7.6, 4.03, 14.61], [-11.39, 0.0, 16.51], [-9.49, 1.34, 16.51], [-9.49, 2.69, 18.41], [-11.39, 4.03, 18.41], [-11.42, 0.01, 20.28], [-9.5, 1.33, 20.28], [-9.53, 2.77, 22.08], [-11.4, 4.11, 22.24], [-11.39, 0.32, 23.91], [-9.53, 1.63, 24.06], [-5.7, 3.07, 7.46], [-3.8, 4.12, 6.9], [-7.59, 5.37, 8.84], [-5.7, 1.34, 8.94], [-5.7, 2.7, 10.84], [-7.59, 4.05, 10.8], [-3.8, 5.37, 12.72], [-5.7, 1.34, 12.72], [-5.7, 2.69, 14.61], [-3.8, 4.03, 14.61], [-7.6, 0.0, 16.51], [-5.7, 1.34, 16.51], [-5.7, 2.69, 18.41], [-7.6, 4.03, 18.41], [-7.55, 0.05, 20.25], [-5.66, 1.37, 20.35], [-5.73, 2.63, 22.36], [-7.6, 4.01, 22.08], [-7.76, 0.07, 23.8], [-5.81, 1.28, 24.26], [-1.9, 3.07, 7.46], [-0.0, 4.12, 6.9], [-3.8, 5.37, 8.84], [-1.9, 1.34, 8.94], [-1.9, 2.7, 10.84], [-3.8, 4.05, 10.8], [0.0, 5.37, 12.72], [-1.9, 1.34, 12.72], [-1.9, 2.69, 14.61], [0.0, 4.03, 14.61], [-3.8, 0.0, 16.51], [-1.9, 1.34, 16.51], [-1.9, 2.69, 18.41], [-3.8, 4.03, 18.41], [-3.8, 5.33, 20.34], [-1.92, 1.35, 20.33], [-1.89, 2.64, 22.3], [-3.81, 4.0, 22.28], [-3.78, 0.34, 23.82], [-1.82, 1.41, 24.24], [-17.09, 3.07, 7.46], [-15.19, 4.12, 6.9], [-18.99, 5.37, 8.84], [-17.09, 1.34, 8.94], [-17.09, 2.7, 10.84], [-18.99, 4.05, 10.8], [-15.19, 5.37, 12.72], [-17.09, 1.34, 12.72], [-17.09, 2.69, 14.61], [-15.19, 4.03, 14.61], [0.0, 0.0, 16.51], [-17.09, 1.34, 16.51], [-17.09, 2.69, 18.41], [0.0, 4.03, 18.41], [-0.01, 0.02, 20.3], [-17.08, 1.34, 20.32], [-17.08, 2.75, 22.2], [-0.01, 4.01, 22.17], [-18.96, 0.1, 23.94], [-16.94, 1.37, 24.07], [-3.81, 2.96, 44.33], [-4.68, 4.23, 43.61], [-2.96, 1.86, 43.35], [-6.3, 3.91, 43.21], [-3.66, 0.21, 42.68], [-0.67, 0.4, 42.6], [-1.68, 2.91, 42.6], [-0.23, 1.96, 42.11], [-1.96, 4.69, 42.13], [-16.27, 3.66, 41.57], [-4.88, 0.8, 41.28], [-6.46, 5.36, 40.89], [-5.39, 2.56, 40.94], [-17.92, 2.69, 40.92], [-1.7, 4.47, 40.36], [-17.03, 1.16, 39.98], [-0.04, 3.88, 39.83], [-3.97, 0.86, 39.72], [-18.21, 0.02, 39.29], [-4.8, 2.38, 39.2], [-2.81, 5.08, 39.04], [-6.44, 1.76, 38.64], [-3.7, 3.55, 38.13], [-0.63, 3.65, 38.08], [-1.71, 0.86, 38.07], [-0.1, 0.04, 37.71], [-2.05, 2.6, 37.55], [-16.27, 1.64, 36.88], [-4.84, 4.2, 36.72], [-6.46, 3.38, 36.37], [-5.36, 0.6, 36.35], [-17.93, 0.69, 36.3], [-1.72, 2.46, 35.79], [-17.05, 4.52, 35.4], [-0.07, 1.85, 35.24], [-3.96, 4.23, 35.14], [-18.22, 3.37, 34.72], [-4.79, 0.38, 34.62], [-2.81, 3.07, 34.45], [-6.44, 5.12, 34.07], [-3.7, 1.54, 33.55], [-0.63, 1.64, 33.5], [-1.71, 4.22, 33.49], [-0.1, 3.4, 33.14], [-2.05, 0.58, 32.97], [-16.27, 5.0, 32.31], [-4.84, 2.18, 32.14], [-6.46, 1.37, 31.79], [-5.36, 3.95, 31.78], [-17.93, 4.04, 31.73], [-1.7, 0.45, 31.24], [-17.05, 2.52, 30.82], [-0.05, 5.21, 30.68], [-3.99, 2.18, 30.57], [-18.22, 1.36, 30.17], [-4.79, 3.69, 30.04], [-2.8, 1.05, 29.91], [-6.46, 3.13, 29.53], [-3.67, 4.88, 29.01], [-0.65, 5.0, 28.96], [-1.73, 2.21, 29.0], [-0.16, 1.39, 28.62], [-2.06, 3.92, 28.36], [-16.3, 2.91, 27.69], [-4.92, 0.24, 27.82], [-6.34, 4.64, 27.29], [-5.3, 1.84, 27.42], [-18.0, 2.0, 27.2], [-1.72, 3.73, 26.69], [-17.25, 0.44, 26.34], [-0.14, 3.26, 26.29], [-18.29, 4.6, 25.57], [-13.3, 2.96, 44.33], [-14.18, 4.23, 43.61], [-12.46, 1.86, 43.35], [-15.79, 3.91, 43.21], [-13.16, 0.21, 42.68], [-10.16, 0.4, 42.6], [-11.17, 2.91, 42.6], [-9.72, 1.96, 42.11], [-11.46, 4.69, 42.13], [-6.77, 3.66, 41.57], [-14.37, 0.8, 41.28], [-15.95, 5.36, 40.89], [-14.88, 2.56, 40.94], [-8.43, 2.69, 40.92], [-11.19, 4.47, 40.36], [-7.54, 1.16, 39.98], [-9.54, 3.88, 39.83], [-13.46, 0.86, 39.72], [-8.72, 0.02, 39.29], [-14.3, 2.38, 39.2], [-12.3, 5.08, 39.04], [-15.94, 1.76, 38.64], [-13.19, 3.55, 38.13], [-10.12, 3.65, 38.08], [-11.2, 0.86, 38.07], [-9.59, 0.04, 37.71], [-11.54, 2.6, 37.55], [-6.78, 1.64, 36.88], [-14.34, 4.2, 36.72], [-15.95, 3.38, 36.37], [-14.85, 0.6, 36.35], [-8.43, 0.69, 36.3], [-11.21, 2.46, 35.79], [-7.56, 4.52, 35.4], [-9.56, 1.85, 35.24], [-13.46, 4.23, 35.14], [-8.73, 3.37, 34.72], [-14.29, 0.38, 34.62], [-12.3, 3.07, 34.45], [-15.94, 5.12, 34.07], [-13.19, 1.54, 33.55], [-10.12, 1.64, 33.5], [-11.2, 4.22, 33.49], [-9.59, 3.4, 33.14], [-11.54, 0.58, 32.97], [-6.78, 5.0, 32.31], [-14.34, 2.18, 32.14], [-15.95, 1.37, 31.79], [-14.85, 3.95, 31.78], [-8.43, 4.04, 31.73], [-11.23, 0.45, 31.2], [-7.57, 2.51, 30.84], [-9.57, 5.21, 30.66], [-13.48, 2.18, 30.53], [-8.75, 1.37, 30.16], [-14.28, 3.7, 29.99], [-12.29, 1.05, 29.81], [-15.96, 3.15, 29.46], [-13.18, 4.88, 28.83], [-10.13, 5.03, 28.91], [-11.21, 2.23, 28.86], [-9.6, 1.42, 28.57], [-11.46, 3.94, 28.16], [-6.66, 2.86, 27.77], [-14.54, 0.23, 27.67], [-15.99, 4.67, 27.09], [-15.02, 1.8, 27.23], [-8.34, 1.96, 27.21], [-10.88, 3.76, 26.51], [-7.6, 0.32, 26.56], [-9.34, 3.14, 26.01], [-8.33, 4.52, 25.48]], "largest_force_eV_per_A": 0.055}, "notes_on_the_results": {"warnings": ["In the slab of Al₄CO₄, the elements' potentials have shifted from the bulk's by amounts that differ by 0.27 eV, and their mean places its edges."]}, "run_times": ["structure search with the learned potential PET-MAD and D3 (244 atoms): 593 s on 16 vCPUs (Intel Xeon).", "r²SCAN+rVV10 potentials and edges of a bulk crystal in our DFT code, 2 runs (2 to 18 atoms): 4 to 7 s each on 16 vCPUs (AMD EPYC).", "HSE06 band edges of a bulk crystal in our DFT code, 2 runs (2 to 18 atoms): 9 to 10 s each on 16 vCPUs (AMD EPYC, Intel Xeon).", "r²SCAN+rVV10 relaxation of a slab in our DFT code, 3 runs (100 to 244 atoms): 74 to 1,088 s each on 16 vCPUs (AMD EPYC, Intel Xeon).", "r²SCAN+rVV10 single point of a slab in our DFT code, 3 runs (100 to 244 atoms): 61 to 277 s each on 16 vCPUs (AMD EPYC, Intel Xeon)."]}